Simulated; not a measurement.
{"formula": "Sc3Pt2Si3", "space_group": "Cmcm", "property": "Bader charges", "method": {"name": "r²SCAN, with Bader's analysis of the density", "program": "our DFT code", "known_error": "In our tests on over 100 crystals, our DFT code's and VASP's mean charges of an element differed by 0.01 e in the median, and by about 0.3 e at most, in perchlorates, where our DFT code's match a calculation with all the electrons."}, "notes": ["Sites are numbered by element in the order of the structure's list, and are given only where an element's atoms differ by 0.05 e or more.", "A Bader charge is not an oxidation state: in a salt it's usually smaller, and in an alloy it also counts how the atoms share the space.", "Our own script averages the atoms' charges, and gives any maximum of the density on a bond between two like atoms of a non-metal or metalloid to those atoms.", "Electrons between the atoms, as in an electride, count as an atom's unless the density has a maximum there.", "The values leave out spin–orbit coupling."], "structure": {"cell": {"a": 4.115, "b": 9.888, "c": 13.443}, "sites": [["Sc", "4c", 0, 0.1404, 0.25], ["Sc", "8f", 0, 0.4167, 0.1132], ["Pt", "8f", 0, 0.2971, 0.6017], ["Si", "4c", 0, 0.8489, 0.25], ["Si", "8f", 0, 0.1117, 0.0358]], "relaxed_in": "r²SCAN", "starting_structure": "a guess, made by putting other elements into another crystal's structure, and relaxing or resizing it with learned potentials"}, "values": {"mean_charges_e": {"Sc": 1.61, "Pt": -2.01, "Si": -0.28}, "charges_of_unlike_sites_e": {"Si1": -0.91, "Si2": 0.04}, "mean_basin_volumes_Å3": {"Sc": 11.0, "Pt": 25.1, "Si": 17.8}}, "ground_state": {"method": "r²SCAN", "program": "our DFT code", "energy_above_hull_meV_per_atom": 13, "magnetic_order": "none"}, "run_times": {"this_property": ["Our DFT code, r²SCAN single point with Bader charges (16 atoms, 384 k-points): 21 s on 16 vCPUs (AMD EPYC)."]}}